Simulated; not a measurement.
{"material": "Pm-3n V₃Sb(110) on Pnma SrY₂O₄(001)", "family": "metals on semiconductors and insulators", "design": {"substrate": "SrY2O4", "film": "V3Sb", "fit": 1}, "method": "One abrupt interface between two stoichiometric slabs in vacuum, at 0 K, with the film strained to the substrate. Indices are on the axes of each space group's standard setting. Each crystal was relaxed beforehand in r²SCAN+rVV10 in VASP. The learned potential PET-MAD ranked its faces and endings, and with D3 chose the arrangement, and but for magnetic metals and some other magnets set the film's thinning and inner displacements and each slab's far face, which DFT holds as they are. r²SCAN+rVV10 in our DFT code (PAW, 480 eV, dipole correction) relaxed up to 6 Å on each side of the interface, and the same atoms of each slab alone, for up to three pairs of endings. The values are those of the pair with the highest work of separation less the cost of its two cuts, which is the potential's less what the bare slabs gain in DFT. Band edges are those of the unstrained bulk crystals in HSE06, plus any spin–orbit shift from r²SCAN in VASP, lined up by the atoms' potentials in each slab's middle, and followed to the interface along any field there.", "check_against_measurements": {"summary": "The barriers were compared with published measurements on 249 pairs, whatever face was measured and with a pair's two barriers related by its measured gap, and were 0.45 eV off for electrons and 0.53 for holes (root mean square), with the largest misses on wide gaps. Their differences between two substrates under one metal beat predicting none, though for electrons only narrowly without the gaps of over 5 eV, but those between two metals on one substrate didn't: they were 0.44 eV off against 0.38, though 70% of those measured at 0.2 eV or more had the right sign. The works were compared with those of 62 pairs, mostly from liquid drops on ceramics or glass and then raised by 28% (the median by which the solid metals' calculated surface energies exceed their liquids' measured surface tensions), and were 0.76 J/m² too high on average, most of all on nitrides, SiC and diamond, and their differences were worse than predicting none (1.04 against 0.54 J/m²). The dipole is unchecked. Where two metals' barriers were calculated to differ by 0.65 eV or more, the measured difference was typically a third of that, so a ranking of metals is the calculation's, and may not hold in real contacts. The 25 electron barriers that were calculated at 0.6 eV or less, with 1.5 eV or more for holes, were 0.5 eV too low on average. About a fifth of the library was added after this comparison: most of its magnets, ordered alloys and semimetals, every crystal of over 24 atoms, and those with Pr, Nd or a noble gas. Eleven electron barriers with those metals, seven of them Cr's, were then 0.77 eV off, or 0.43 without Cr on BN, which was 2.2 eV too low. Three more were stopped unfinished.", "properties": {"electron barrier": {"bar": "missed, with an error in a change of substrate of 0.63 eV, against a bar of 0.40 and 1.31 for predicting no change", "least_change_taken_as_resolved": "0.65 eV"}, "hole barrier": {"bar": "missed, with an error in a change of substrate of 0.80 eV, against a bar of 0.40 and 1.71 for predicting no change", "least_change_taken_as_resolved": "0.8 eV"}}, "failed": {"a barrier's change between two metals on one substrate": "an error of 0.44 eV, against a bar of 0.40 and 0.38 for predicting no change", "work of separation": "an error in a change of 1.04 J/m², against a bar of 0.45 and 0.54 for predicting no change"}}, "known_limit": "Against measurements of liquid metals on crystals with a gap, this method's works of separation did worse than predicting no change. They are those of ideal, clean faces, and can be many times the measured ones, above all on diamond, SiC and nitrides.", "warnings": ["Only those faces of SrY₂O₄ that have small cells were tried, so it may have one of lower energy.", "Nothing tests whether the two crystals would react, or whether this interface could be grown. Other faces, endings or oxygen contents can give very different values."], "caution": "Some of these results are doubtful; see the notes after them.", "substrate": {"formula": "SrY2O4", "space_group": "Pnma", "lattice_lengths_A": [10.03, 3.404, 11.889], "face": "(001)", "cells_in_the_ending": 1, "outer_planes_before_relaxing": "O, O at 0.5 Å, Sr at 0.8 Å, Y₂ at 1.3 Å", "hse06_gap_eV": 5.3, "r2scan_rvv10_gap_without_spin_orbit_coupling_eV": 4.25, "spin_orbit_coupling_included": true, "bare_ionisation_energy_eV": 6.36, "bare_electron_affinity_eV": 1.06}, "film": {"formula": "V3Sb", "space_group": "Pm-3n", "lattice_lengths_A": [4.899, 4.899, 4.899], "face": "(110)", "cells_in_the_ending": 1, "outer_planes_before_relaxing": "V₂, V₂ at 0.9 Å, V₂ at 1.7 Å, Sb₂ at 2.6 Å", "note": "The lattice lengths are the unstrained crystal's, and the bare levels the strained film's.", "bare_work_function_eV": 3.87}, "fit": "2 cells of V₃Sb(110) on 2 of SrY₂O₄(001), with [1-10] along [010], in 68.3 Å² and 176 atoms; the film is strained by +2.4% and −1.7% in the plane and +0.3% along its normal", "values": {"electron_barrier_eV": 0.71, "hole_barrier_eV": 4.59, "work_of_separation_J_per_m2": 2.19, "shortest_distance_across_A": 1.85, "interface_dipole_eV": 2.1}, "standard_errors": {}, "definitions": {"electron_barrier_eV": "The substrate's conduction edge less the Fermi level.", "hole_barrier_eV": "The Fermi level less the substrate's valence edge.", "work_of_separation_J_per_m2": "The energy to part the interface into two relaxed slabs, with the film still strained.", "shortest_distance_across_A": "The shortest distance between an atom of the substrate and one of the film.", "interface_dipole_eV": "How far joining raises the film's levels against the substrate's, from where a common vacuum level puts them."}, "search": ["the learned potential PET-MAD, with D3's dispersion, relaxed 30 placings of 3 pairs of endings, and has a work of separation of 2.47 J/m² for this one", "SrY₂O₄ ends, before relaxing and in one cell of its face, in O, O at 0.5 Å, Sr at 0.8 Å, Y₂ at 1.3 Å", "V₃Sb ends, before relaxing and in one cell of its face, in V₂, V₂ at 0.9 Å, V₂ at 1.7 Å, Sb₂ at 2.6 Å"], "other_endings": ["in the same DFT with V₃Sb ending in Sb, V₂ at 0.9 Å, V₂ at 1.7 Å, V₂ at 2.6 Å, which ranks 1.33 J/m² behind: electron barrier 1.62 eV, hole barrier 3.69 eV, dipole +1.77 eV and work of separation 0.89 J/m² (its joined cell's furthest atom, of O, moved 0.63 Å)"], "bonding": "shortest distance across 1.85 Å (V–O, the film's atom first); contacts within 1.17 times their covalent radii and 0.7 Å of both atoms' shortest: V–O 7.3 per nm² at 1.85–2.11 Å, V–Sr 2.9 per nm² at 3.12–3.75 Å, V–Y 2.9 per nm² at 3.27–3.64 Å", "structure": {"cell_A": [[6.808, 0.0, 0.0], [0.0, 10.03, 0.0], [0.0, 0.0, 50.4]], "symbols": "O O Sr Y Y O O O O Y Y Sr O O O O Sr Y Y O O O O Y Y Sr O O O O Sr Y Y O O O O Y Y Sr O O O O Sr Y Y O O O O Y Y Sr O O O O Sr Y Y O O O O Y Y Sr O O O O Sr Y Y O O O O Y Y Sr O O O O Sr Y Y O O O O Y Y Sr O O O O Sr Y Y O O O O Y Y Sr O O Sb Sb V V V V V V Sb Sb V V V V V V Sb Sb V V V V V V Sb Sb V V V V V V Sb Sb V V V V V V Sb Sb V V V V V V Sb Sb V V V V V V Sb Sb V V V V V V", "substrate_atoms": 112, "positions_from_the_learned_potential_A": [[0.85, 9.71, 6.72], [2.55, 2.81, 7.31], [0.85, 7.52, 7.48], [0.85, 3.99, 7.86], [2.55, 0.62, 7.65], [2.55, 5.67, 7.96], [2.55, 8.54, 8.98], [0.85, 1.19, 9.34], [0.85, 4.26, 10.01], [0.85, 9.24, 10.41], [2.55, 5.8, 10.4], [2.55, 2.4, 10.8], [0.85, 7.08, 11.21], [2.55, 9.88, 11.65], [2.55, 4.87, 12.45], [0.85, 2.12, 12.93], [2.55, 7.5, 13.24], [2.55, 0.78, 13.69], [0.85, 4.24, 13.7], [0.85, 9.28, 14.1], [0.85, 6.28, 14.79], [2.55, 3.75, 15.25], [2.55, 0.75, 15.94], [2.55, 5.79, 16.33], [0.85, 9.25, 16.35], [0.85, 2.53, 16.8], [2.55, 7.91, 17.11], [0.85, 5.16, 17.59], [0.85, 0.15, 18.39], [2.55, 2.89, 18.88], [0.85, 7.55, 19.18], [0.85, 4.24, 19.63], [2.55, 0.77, 19.65], [2.55, 5.77, 20.04], [2.55, 8.76, 20.73], [0.85, 1.27, 21.2], [0.85, 4.26, 21.89], [0.85, 9.26, 22.28], [2.55, 5.79, 22.29], [2.55, 2.48, 22.75], [0.85, 7.14, 23.05], [2.55, 9.88, 23.54], [2.55, 4.88, 24.34], [0.86, 2.07, 24.78], [2.55, 7.47, 25.12], [2.54, 0.75, 25.61], [0.86, 4.19, 25.53], [0.76, 9.33, 26.16], [0.85, 6.2, 26.66], [2.52, 3.7, 27.06], [2.6, 0.67, 27.88], [2.53, 5.78, 28.18], [0.93, 9.21, 28.53], [0.91, 2.63, 28.69], [2.69, 7.9, 28.85], [0.82, 5.02, 29.41], [4.26, 9.71, 6.72], [5.96, 2.81, 7.31], [4.25, 7.52, 7.48], [4.26, 3.99, 7.86], [5.96, 0.62, 7.65], [5.95, 5.67, 7.96], [5.96, 8.54, 8.98], [4.25, 1.19, 9.34], [4.25, 4.26, 10.01], [4.26, 9.24, 10.41], [5.96, 5.8, 10.4], [5.96, 2.4, 10.8], [4.25, 7.08, 11.21], [5.96, 9.88, 11.65], [5.96, 4.87, 12.45], [4.25, 2.12, 12.93], [5.96, 7.5, 13.24], [5.96, 0.78, 13.69], [4.25, 4.24, 13.7], [4.25, 9.28, 14.1], [4.25, 6.28, 14.79], [5.96, 3.75, 15.25], [5.96, 0.75, 15.94], [5.96, 5.79, 16.33], [4.25, 9.25, 16.35], [4.25, 2.53, 16.8], [5.96, 7.91, 17.11], [4.25, 5.16, 17.59], [4.25, 0.15, 18.39], [5.96, 2.89, 18.88], [4.25, 7.55, 19.18], [4.25, 4.24, 19.63], [5.96, 0.77, 19.65], [5.96, 5.77, 20.04], [5.96, 8.76, 20.73], [4.25, 1.27, 21.2], [4.25, 4.26, 21.89], [4.25, 9.26, 22.28], [5.96, 5.79, 22.29], [5.96, 2.48, 22.75], [4.25, 7.14, 23.05], [5.96, 9.88, 23.54], [5.95, 4.87, 24.35], [4.24, 2.08, 24.84], [5.98, 7.46, 25.14], [5.98, 0.76, 25.48], [4.24, 4.21, 25.54], [4.33, 9.3, 26.01], [4.25, 6.25, 26.66], [5.97, 3.57, 27.07], [5.94, 0.68, 28.67], [5.95, 5.65, 28.12], [4.34, 9.16, 28.19], [4.18, 2.47, 28.55], [5.99, 7.77, 28.8], [4.22, 4.78, 29.2], [2.87, 6.39, 43.68], [6.24, 8.9, 43.68], [2.07, 8.9, 42.78], [0.23, 6.4, 42.78], [4.55, 7.65, 41.88], [4.56, 0.13, 41.88], [0.33, 8.91, 41.11], [1.97, 6.4, 41.1], [6.26, 6.4, 40.19], [2.85, 8.91, 40.19], [5.42, 8.9, 39.35], [3.69, 6.4, 39.36], [1.15, 7.65, 38.48], [1.15, 0.13, 38.48], [3.68, 8.91, 37.61], [5.44, 6.4, 37.61], [2.86, 6.4, 36.75], [6.26, 8.9, 36.75], [2.02, 8.9, 35.9], [0.28, 6.4, 35.87], [4.57, 7.64, 35.04], [4.57, 0.14, 35.07], [0.31, 8.87, 34.17], [1.99, 6.44, 34.18], [6.21, 6.32, 33.26], [2.93, 8.96, 33.35], [5.39, 8.98, 32.24], [3.68, 6.4, 32.35], [1.15, 7.65, 31.84], [1.18, 0.13, 31.66], [3.12, 8.2, 30.73], [5.67, 7.33, 30.68], [2.87, 1.38, 43.68], [6.24, 3.89, 43.68], [2.07, 3.89, 42.78], [0.23, 1.38, 42.78], [4.55, 2.64, 41.88], [4.56, 5.14, 41.88], [0.33, 3.89, 41.11], [1.97, 1.38, 41.1], [6.26, 1.38, 40.19], [2.85, 3.89, 40.19], [5.42, 3.89, 39.35], [3.69, 1.38, 39.36], [1.15, 2.64, 38.48], [1.15, 5.14, 38.48], [3.68, 3.89, 37.61], [5.44, 1.38, 37.61], [2.86, 1.38, 36.75], [6.26, 3.89, 36.75], [2.01, 3.89, 35.91], [0.29, 1.38, 35.91], [4.56, 2.64, 35.03], [4.57, 5.15, 35.05], [0.26, 3.84, 34.14], [2.05, 1.43, 34.11], [6.23, 1.34, 33.34], [2.86, 3.95, 33.37], [5.41, 3.77, 32.32], [3.72, 1.5, 32.23], [1.21, 2.59, 31.79], [1.18, 5.06, 31.25], [3.63, 4.43, 30.89], [5.94, 0.88, 30.71]], "relaxed_positions_A": [[0.85, 9.71, 6.72], [2.55, 2.81, 7.31], [0.85, 7.52, 7.48], [0.85, 3.99, 7.86], [2.55, 0.62, 7.65], [2.55, 5.67, 7.96], [2.55, 8.54, 8.98], [0.85, 1.19, 9.34], [0.85, 4.26, 10.01], [0.85, 9.24, 10.41], [2.55, 5.8, 10.4], [2.55, 2.4, 10.8], [0.85, 7.08, 11.21], [2.55, 9.88, 11.65], [2.55, 4.87, 12.45], [0.85, 2.12, 12.93], [2.55, 7.5, 13.24], [2.55, 0.78, 13.69], [0.85, 4.24, 13.7], [0.85, 9.28, 14.1], [0.85, 6.28, 14.79], [2.55, 3.75, 15.25], [2.55, 0.75, 15.94], [2.55, 5.79, 16.33], [0.85, 9.25, 16.35], [0.85, 2.53, 16.8], [2.55, 7.91, 17.11], [0.85, 5.16, 17.59], [0.85, 0.15, 18.39], [2.55, 2.89, 18.88], [0.85, 7.55, 19.18], [0.85, 4.24, 19.63], [2.55, 0.77, 19.65], [2.55, 5.77, 20.04], [2.55, 8.76, 20.73], [0.85, 1.27, 21.2], [0.85, 4.26, 21.89], [0.85, 9.26, 22.28], [2.55, 5.79, 22.29], [2.55, 2.48, 22.75], [0.85, 7.14, 23.05], [2.55, 9.88, 23.54], [2.55, 4.83, 24.29], [0.85, 2.07, 24.76], [2.55, 7.49, 25.15], [2.54, 0.76, 25.62], [0.85, 4.19, 25.52], [0.78, 9.34, 26.13], [0.84, 6.19, 26.6], [2.52, 3.69, 27.02], [2.59, 0.71, 27.84], [2.51, 5.77, 28.16], [0.93, 9.24, 28.54], [0.9, 2.62, 28.67], [2.68, 7.89, 28.76], [0.8, 5.02, 29.36], [4.26, 9.71, 6.72], [5.96, 2.81, 7.31], [4.25, 7.52, 7.48], [4.26, 3.99, 7.86], [5.96, 0.62, 7.65], [5.95, 5.67, 7.96], [5.96, 8.54, 8.98], [4.25, 1.19, 9.34], [4.25, 4.26, 10.01], [4.26, 9.24, 10.41], [5.96, 5.8, 10.4], [5.96, 2.4, 10.8], [4.25, 7.08, 11.21], [5.96, 9.88, 11.65], [5.96, 4.87, 12.45], [4.25, 2.12, 12.93], [5.96, 7.5, 13.24], [5.96, 0.78, 13.69], [4.25, 4.24, 13.7], [4.25, 9.28, 14.1], [4.25, 6.28, 14.79], [5.96, 3.75, 15.25], [5.96, 0.75, 15.94], [5.96, 5.79, 16.33], [4.25, 9.25, 16.35], [4.25, 2.53, 16.8], [5.96, 7.91, 17.11], [4.25, 5.16, 17.59], [4.25, 0.15, 18.39], [5.96, 2.89, 18.88], [4.25, 7.55, 19.18], [4.25, 4.24, 19.63], [5.96, 0.77, 19.65], [5.96, 5.77, 20.04], [5.96, 8.76, 20.73], [4.25, 1.27, 21.2], [4.25, 4.26, 21.89], [4.25, 9.26, 22.28], [5.96, 5.79, 22.29], [5.96, 2.48, 22.75], [4.25, 7.14, 23.05], [5.96, 9.88, 23.54], [5.94, 4.83, 24.29], [4.25, 2.07, 24.79], [5.97, 7.48, 25.17], [5.98, 0.76, 25.52], [4.23, 4.2, 25.53], [4.33, 9.31, 26.04], [4.24, 6.23, 26.59], [5.96, 3.58, 27.03], [5.96, 0.73, 28.59], [5.92, 5.65, 28.12], [4.33, 9.21, 28.26], [4.17, 2.47, 28.59], [5.99, 7.78, 28.74], [4.19, 4.78, 29.16], [2.89, 6.42, 43.69], [6.25, 8.93, 43.7], [2.09, 8.93, 42.8], [0.25, 6.42, 42.8], [4.57, 7.68, 41.9], [4.57, 0.15, 41.9], [0.34, 8.93, 41.12], [1.99, 6.42, 41.12], [6.27, 6.42, 40.21], [2.87, 8.93, 40.21], [5.44, 8.93, 39.37], [3.71, 6.42, 39.38], [1.17, 7.68, 38.5], [1.17, 0.15, 38.5], [3.7, 8.93, 37.63], [5.45, 6.42, 37.63], [2.87, 6.42, 36.77], [6.27, 8.93, 36.76], [2.02, 8.93, 35.89], [0.29, 6.43, 35.86], [4.59, 7.67, 35.06], [4.58, 0.16, 35.1], [0.34, 8.87, 34.17], [2.0, 6.49, 34.18], [6.23, 6.32, 33.24], [2.96, 9.0, 33.33], [5.4, 8.98, 32.18], [3.71, 6.43, 32.33], [1.17, 7.71, 31.84], [1.23, 0.19, 31.64], [3.09, 8.12, 30.71], [5.75, 7.35, 30.66], [2.89, 1.4, 43.69], [6.25, 3.91, 43.7], [2.09, 3.91, 42.8], [0.25, 1.41, 42.8], [4.57, 2.66, 41.9], [4.57, 5.17, 41.9], [0.34, 3.92, 41.12], [1.99, 1.41, 41.12], [6.27, 1.41, 40.21], [2.87, 3.92, 40.21], [5.44, 3.91, 39.37], [3.71, 1.41, 39.38], [1.17, 2.66, 38.5], [1.17, 5.17, 38.5], [3.7, 3.92, 37.63], [5.45, 1.41, 37.63], [2.87, 1.41, 36.77], [6.27, 3.91, 36.76], [2.02, 3.9, 35.91], [0.32, 1.42, 35.9], [4.58, 2.67, 35.03], [4.59, 5.19, 35.07], [0.26, 3.86, 34.15], [2.07, 1.46, 34.13], [6.24, 1.32, 33.35], [2.86, 3.99, 33.37], [5.42, 3.74, 32.35], [3.73, 1.59, 32.21], [1.23, 2.59, 31.77], [1.19, 5.09, 31.22], [3.58, 4.49, 30.88], [5.97, 0.88, 30.7]], "largest_force_eV_per_A": 0.037}, "notes_on_the_results": {"warnings": ["The slab of SrY₂O₄ carries a field, by which its levels are put 0.26 eV lower at the interface than in its middle. The values are less sure for that."]}, "run_times": ["structure search with the learned potential PET-MAD and D3 (176 atoms): 465 s on 16 vCPUs (AMD EPYC).", "r²SCAN+rVV10 potentials and edges of a bulk crystal in our DFT code (28 atoms): 9 s on 16 vCPUs (AMD EPYC).", "HSE06 band edges of a bulk crystal in our DFT code (28 atoms): 7 s on 60 vCPUs (AMD EPYC).", "r²SCAN+rVV10 relaxation of a slab in our DFT code, 5 runs (64 to 176 atoms): 101 to 2,765 s each on 16 vCPUs (AMD EPYC, Intel Xeon).", "r²SCAN+rVV10 single point of a slab in our DFT code, 2 runs (176 atoms): 393 to 849 s each on 60 vCPUs (AMD EPYC).", "r²SCAN+rVV10 single point of a slab in our DFT code, 3 runs (64 to 112 atoms): 105 to 162 s each on 16 vCPUs (AMD EPYC, Intel Xeon)."]}